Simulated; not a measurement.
{"property": "how strain changes a point defect's energies", "host": "silicon", "formula": "Si", "defect": "Rh on a site of Si", "symbol": "Rh_Si", "method": "Plane-wave PAW DFT, in a supercell of 256 sites with one k-point away from Γ, Gaussian smearing of 0.01 eV and no symmetry, at 0 K and without vibrations, dispersion or spin–orbit coupling. Each charge starts from its own lowest site, structure and spin, which a search of many sites, rebonded shapes and random moves had found in r²SCAN and HSE06, without strain. Other low shapes or spins were tried again here, and any that came lower was taken. HSE06 relaxed the atoms to 0.005 eV/Å without strain, and to 0.01 at each strain of the series. DD-r²SCAN and r²SCAN each moved the atoms again, without strain. Each method has its own lattice and elastic constants, and its cutoff's middle is 390 eV in HSE06, 450 eV in DD-r²SCAN and 450 eV in r²SCAN. DD-r²SCAN is a dielectric-dependent global hybrid on r²SCAN, whose 8.5% of exact exchange is the inverse of r²SCAN's optical permittivity. G₀W₀ gives only the slope of the host's gap, on r²SCAN's orbitals and lattice and among 6×6×6 k-points, and warned that its gap or screening isn't converged. Each relaxed cell was searched for lower electronic states, with an open shell's net spin held. A strained one starts from the unstrained structure and magnetic order, so another form may come lower under strain. Dipoles come from the stress less the perfect supercell's, averaged over the defect's own symmetry. Charged formation energies have Kumagai and Oba's correction, with r²SCAN's static permittivity and its slope in the strain. Their dipoles take the band edge's own slope, in place of the program's estimated offset.", "known_error": "Against measurements, and as a share of their mean size, HSE06 missed the volumes of 12 dopants in Si, Ge, GaAs and diamond by 20% on average, the pressure shifts of 16 levels in Si, Ge, GaAs and InP by 19%, and the traceless dipoles of 6 defects in Si and diamond by 26%, with every clear sign right. Most of those levels' shifts are largely the band's own. No other host was checked, and so no oxide or nitride.", "definitions": "Strain and stress are positive in tension. The conventional cell's a lies along x and its b in the plane of x and y, and tensors are listed as xx, yy, zz, yz, xz and xy. The elastic dipole is minus the formation energy's slope in the strain, with the atoms' chemical potentials fixed. The relaxation volume is that energy's slope in the pressure, where 1 Å³ is 6.24 meV/GPa. It's the crystal's change of volume at a fixed number of sites. An atom's listed neighbours are only its nearest, and may leave out bonds that are over about a tenth longer. A charged defect's values depend on where its electrons go, and have the Fermi level tied to the valence band's top unless they name the conduction band. Where a strain splits either edge, dipoles and slopes take its mean, while the series takes the highest valence state and the lowest conduction one. Under biaxial strain the crystal is a film on the named plane with a free face, and under uniaxial stress a bar along the named direction with free sides, both by linear elasticity. Slopes are for the printed orientation under each equivalent plane or direction. The series takes at each sign the one that lowers the energy most, as if the defect could turn. Each charge is oriented and turned by itself, so the difference of two charges' printed slopes needn't be a level's.", "notes": ["At the charge -1: Another spin lay close in the search, so the spin is uncertain."], "host_crystal": {"space_group": "Fd-3m", "a_b_c_Å": {"HSE06": [5.439, 5.439, 5.439], "DD-r²SCAN": [5.438, 5.438, 5.438], "r²SCAN": [5.444, 5.444, 5.444]}, "volume_per_atom_Å3": {"HSE06": 20.11, "DD-r²SCAN": 20.1, "r²SCAN": 20.17}, "bulk_modulus_GPa": {"HSE06": 98, "DD-r²SCAN": 99, "r²SCAN": 97}, "elastic_constants_in_HSE06_GPa": {"C11": 169, "C12": 63, "C44": 81}, "band_gap_eV": {"HSE06": 1.14, "DD-r²SCAN": 1.13, "r²SCAN": 0.77}, "gap_under_pressure_meV_per_GPa": {"HSE06": -17.8, "DD-r²SCAN": -17.0, "r²SCAN": -17.7, "G₀W₀": -15.4}, "dipole_to_add_per_unit_charge_for_the_conduction_band_in_HSE06_eV": [-1.7, -1.7, -1.7, 0.0, 0.0, 0.0]}, "states": [{"charge": 1, "net_spin_μB": 0, "structure_in_HSE06": {"point_group_within_0.04_Å": "-43m", "in_words": "One Rh has 4 Si at 2.33 Å, and lies on a site of Si, which in the perfect crystal has 4 neighbours at a mean 2.35 Å.", "nearest_atoms_Å": ["Rh 0.00 0.00 0.00", "Si 1.34 1.34 1.35", "Si 1.34 -1.35 -1.34", "Si -1.35 1.34 -1.34", "Si -1.34 -1.34 1.34"]}, "Bader_charges_and_volumes_in_HSE06": "Rh -1.45 e and 27.1 Å³", "elastic_dipole_eV": {"HSE06": [-2.1, -2.1, -2.1, 0.0, 0.0, 0.0], "DD-r²SCAN": [-2.0, -2.0, -2.0, 0.0, 0.0, 0.0], "r²SCAN": [-1.9, -1.9, -1.9, 0.0, 0.0, 0.0]}, "relaxation_volume_Å3": {"HSE06": -3.4, "DD-r²SCAN": -3.2, "r²SCAN": -3.1}, "relaxation_volume_with_the_Fermi_level_at_the_conduction_band_Å3": {"HSE06": -6.2, "DD-r²SCAN": -6.0, "r²SCAN": -5.9}, "slopes_of_the_formation_energy": {"meV_per_%_of_biaxial_strain": {"(0 0 1), (0 1 0), (1 0 0)": {"HSE06": 26, "DD-r²SCAN": 25, "r²SCAN": 24}}, "meV_per_%_of_strain_under_uniaxial_stress": {"[1 1 0], [1 -1 0], [1 0 -1], [0 1 1], [1 0 1], [0 1 -1]": {"HSE06": 12, "DD-r²SCAN": 12, "r²SCAN": 11}}}}, {"charge": 0, "net_spin_μB": 1, "structure_in_HSE06": {"point_group_within_0.04_Å": "mm2", "in_words": "One Rh has 4 Si at 2.31 to 2.32 Å, and lies 0.16 Å from a site of Si, which in the perfect crystal has 4 neighbours at a mean 2.35 Å. The largest moments, in μB, are 0.23 on Rh, 0.13 on Si and 0.13 on Si.", "nearest_atoms_Å": ["Rh 0.00 0.00 0.00", "Si 1.27 -1.27 1.44", "Si -1.27 1.27 1.44", "Si 1.43 1.43 -1.14", "Si -1.43 -1.43 -1.14"]}, "Bader_charges_and_volumes_in_HSE06": "Rh -1.47 e and 26.8 Å³", "elastic_dipole_eV": {"HSE06": [-1.2, -1.2, -4.8, 0.0, 0.0, 4.5], "DD-r²SCAN": [-1.1, -1.1, -4.7, 0.0, 0.0, 4.4], "r²SCAN": [-1.0, -1.0, -4.5, 0.0, 0.0, 4.3]}, "relaxation_volume_Å3": {"HSE06": -4.0, "DD-r²SCAN": -3.7, "r²SCAN": -3.6}, "slopes_of_the_formation_energy": {"meV_per_%_of_biaxial_strain": {"(0 0 1)": {"HSE06": -12, "DD-r²SCAN": -13, "r²SCAN": -13}, "(0 1 0), (1 0 0)": {"HSE06": 52, "DD-r²SCAN": 50, "r²SCAN": 48}}, "meV_per_%_of_strain_under_uniaxial_stress": {"[1 1 0]": {"HSE06": -53, "DD-r²SCAN": -53, "r²SCAN": -52}, "[1 -1 0]": {"HSE06": 42, "DD-r²SCAN": 41, "r²SCAN": 39}, "[1 0 -1], [0 1 1], [1 0 1], [0 1 -1]": {"HSE06": 24, "DD-r²SCAN": 24, "r²SCAN": 22}}}}, {"charge": -1, "net_spin_μB": 0, "structure_in_HSE06": {"point_group_within_0.04_Å": "mm2", "in_words": "One Rh has 4 Si at 2.29 Å, and lies 0.31 Å from a site of Si, which in the perfect crystal has 4 neighbours at a mean 2.35 Å.", "nearest_atoms_Å": ["Rh 0.00 0.00 0.00", "Si 1.52 1.21 1.21", "Si 1.52 -1.21 -1.21", "Si -0.90 1.49 -1.49", "Si -0.91 -1.49 1.49"]}, "elastic_dipole_eV": {"HSE06": [-8.3, -1.2, -1.2, -8.7, 0.0, 0.0], "DD-r²SCAN": [-8.1, -0.9, -0.9, -8.6, 0.0, 0.0], "r²SCAN": [-7.7, -0.8, -0.8, -8.4, 0.0, 0.0]}, "relaxation_volume_Å3": {"HSE06": -5.8, "DD-r²SCAN": -5.4, "r²SCAN": -5.2}, "relaxation_volume_with_the_Fermi_level_at_the_conduction_band_Å3": {"HSE06": -3.0, "DD-r²SCAN": -2.6, "r²SCAN": -2.3}, "slopes_of_the_formation_energy": {"meV_per_%_of_biaxial_strain": {"(0 0 1), (0 1 0)": {"HSE06": 86, "DD-r²SCAN": 83, "r²SCAN": 80}, "(1 0 0)": {"HSE06": -39, "DD-r²SCAN": -41, "r²SCAN": -41}}, "meV_per_%_of_strain_under_uniaxial_stress": {"[1 1 0], [1 -1 0], [1 0 -1], [1 0 1]": {"HSE06": 40, "DD-r²SCAN": 39, "r²SCAN": 37}, "[0 1 1]": {"HSE06": 75, "DD-r²SCAN": 73, "r²SCAN": 70}, "[0 1 -1]": {"HSE06": -111, "DD-r²SCAN": -111, "r²SCAN": -108}}}}], "levels": [{"transition": "(+1/0)", "above_the_valence_band_eV": {"HSE06": 0.59, "DD-r²SCAN": 0.57, "r²SCAN": 0.44}, "growth_of_its_distance_from_the_valence_band_meV_per_GPa": {"HSE06": -3, "DD-r²SCAN": -3, "r²SCAN": -3}, "growth_of_its_distance_from_the_conduction_band_meV_per_GPa": {"HSE06": -14, "DD-r²SCAN": -14, "r²SCAN": -14}}, {"transition": "(0/-1)", "above_the_valence_band_eV": {"HSE06": 0.89, "DD-r²SCAN": 0.91, "r²SCAN": 0.75}, "growth_of_its_distance_from_the_valence_band_meV_per_GPa": {"HSE06": -11, "DD-r²SCAN": -10, "r²SCAN": -10}, "growth_of_its_distance_from_the_conduction_band_meV_per_GPa": {"HSE06": -6, "DD-r²SCAN": -7, "r²SCAN": -8}}], "agreement_of_the_methods": "Each of the defect's volumes and slopes has 3 methods. Of the 20 that aren't close to zero, they agree on every sign, and their range is a median 8% of the largest size. They agree on the order of the charges' volumes.", "series_in_HSE06": {"hydrostatic_pressure": {"volume_change_%": [-1.5, 0.0, 1.5], "pressure_GPa": [1.52, 0.0, -1.42], "band_gap_eV": [1.109, 1.136, 1.162], "charge_+1": {"change_in_formation_energy_meV": [-31, 0, 30], "the_same_at_the_conduction_band_meV": [-58, 0, 56], "mean_distance_from_Rh_to_its_4_nearest_Si_Å": [2.315, 2.326, 2.336]}, "charge_0": {"change_in_formation_energy_meV": [-38, 0, 35], "mean_distance_from_Rh_to_its_4_nearest_Si_Å": [2.301, 2.311, 2.321]}, "charge_-1": {"change_in_formation_energy_meV": [-56, 0, 51], "mean_distance_from_Rh_to_its_4_nearest_Si_Å": [2.279, 2.287, 2.296]}, "(+1/0)_above_the_valence_band_eV": [0.58, 0.586, 0.591], "(0/-1)_above_the_valence_band_eV": [0.868, 0.886, 0.902]}, "biaxial_strain_on_(0 0 1)_unless_another_is_named": {"strain_%": [-2.0, -1.0, 0.0, 1.0, 2.0], "stress_GPa": [-3.92, -1.9, 0.0, 1.8, 3.49], "volume_change_per_unit_strain": 1.26, "band_gap_eV": [0.89, 1.015, 1.136, 0.965, 0.799], "rise_of_the_valence_top_beyond_its_mean_slope_meV": [97, 46, 0, 86, 169], "what_spin–orbit_coupling_would_add_to_that_rise_meV": [0, 0, 0, -14, -16], "charge_+1": {"change_in_formation_energy_meV": [25, 15, 0, 107, 204], "the_same_at_the_conduction_band_meV": [-221, -106, 0, -64, -134], "mean_distance_from_Rh_to_its_4_nearest_Si_Å": [2.309, 2.318, 2.326, 2.335, 2.344]}, "charge_0": {"plane": ["(0 1 0)", "(0 1 0)", null, "(0 0 1)", "(0 0 1)"], "change_in_formation_energy_meV": [-187, -74, 0, -14, -33], "mean_distance_from_Rh_to_its_4_nearest_Si_Å": [2.295, 2.303, 2.311, 2.319, 2.328]}, "charge_-1": {"plane": ["(0 0 1)", "(0 0 1)", null, "(1 0 0)", "(1 0 0)"], "change_in_formation_energy_meV": [-415, -177, 0, -126, -252], "mean_distance_from_Rh_to_its_4_nearest_Si_Å": [2.273, 2.281, 2.287, 2.295, 2.303]}, "(+1/0)_above_the_valence_band_eV": [0.374, 0.497, 0.586, 0.465, 0.35], "(0/-1)_above_the_valence_band_eV": [0.659, 0.783, 0.886, 0.775, 0.667]}, "uniaxial_stress_along_[1 1 0]_unless_another_is_named": {"strain_%": [-1.0, 0.0, 1.0], "stress_GPa": [-1.76, 0.0, 1.7], "volume_change_per_unit_strain": 0.59, "band_gap_eV": [1.027, 1.136, 1.048], "rise_of_the_valence_top_beyond_its_mean_slope_meV": [74, 0, 40], "what_spin–orbit_coupling_would_add_to_that_rise_meV": [-13, 0, -5], "charge_+1": {"change_in_formation_energy_meV": [59, 0, 49], "the_same_at_the_conduction_band_meV": [-50, 0, -39], "mean_distance_from_Rh_to_its_4_nearest_Si_Å": [2.322, 2.326, 2.33]}, "charge_0": {"direction": ["[1 -1 0]", null, "[1 1 0]"], "change_in_formation_energy_meV": [-45, 0, -54], "mean_distance_from_Rh_to_its_4_nearest_Si_Å": [2.307, 2.311, 2.315]}, "charge_-1": {"direction": ["[0 1 1]", null, "[0 1 -1]"], "change_in_formation_energy_meV": [-152, 0, -149], "mean_distance_from_Rh_to_its_4_nearest_Si_Å": [2.284, 2.287, 2.291]}, "(+1/0)_above_the_valence_band_eV": [0.482, 0.586, 0.484], "(0/-1)_above_the_valence_band_eV": [0.779, 0.886, 0.791]}}, "run_times": ["HSE06 relaxation and search for lower states of the perfect supercell, in the DFT code (256 atoms): 30 s on one H200.", "HSE06 relaxation and search for lower states, in the DFT code, 3 runs (256 atoms): 41 to 82 s each on one H200.", "HSE06 relaxations and searches for lower states under strain of the perfect supercell, in the DFT code, 3 runs (256 atoms): 59 to 105 s each on one H100.", "HSE06 relaxations and searches for lower states under strain of the perfect supercell, in the DFT code, 5 runs (256 atoms): 60 to 110 s each on one H200.", "HSE06 relaxations and searches for lower states under strain, in the DFT code, 3 runs (256 atoms): 255 to 314 s each on one H200.", "r²SCAN relaxation and search for lower states of the perfect supercell, in the DFT code (256 atoms): 158 s on 16 vCPUs (AMD EPYC).", "r²SCAN relaxation, in the DFT code, 2 runs (256 atoms): 176 to 275 s each on 8 vCPUs (AMD EPYC, Intel Xeon).", "HSE06 relaxation, in the DFT code, 2 runs (256 atoms): 16 to 21 s each on one H200.", "DD-r²SCAN relaxation and search for lower states of the perfect supercell, in the DFT code (256 atoms): 47 s on one H200.", "DD-r²SCAN relaxation and search for lower states, in the DFT code, 3 runs (256 atoms): 51 to 66 s each on one H200.", "r²SCAN relaxation and search for lower states, in the DFT code, 3 runs (256 atoms): 178 to 398 s each on 16 vCPUs (AMD EPYC)."]}